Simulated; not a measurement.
{"property": "how strain changes a point defect's energies", "host": "rutile GeO2", "formula": "GeO2", "defect": "Pd on a site of Ge", "symbol": "Pd_Ge", "method": "Plane-wave PAW DFT, in a supercell of 144 sites with one k-point away from Γ, Gaussian smearing of 0.01 eV and no symmetry, at 0 K and without vibrations, dispersion or spin–orbit coupling. Each charge starts from its own lowest site, structure and spin, which a search of many sites, rebonded shapes and random moves had found in r²SCAN and HSE06, without strain. HSE06 relaxed the atoms to 0.005 eV/Å without strain, and to 0.01 at each strain of the series. DD-r²SCAN and r²SCAN each moved the atoms again, without strain. Each method has its own lattice and elastic constants, and its cutoff's middle is 510 eV in HSE06, 570 eV in DD-r²SCAN and 570 eV in r²SCAN. DD-r²SCAN is a dielectric-dependent global hybrid on r²SCAN, whose 24.9% of exact exchange is the inverse of r²SCAN's optical permittivity. G₀W₀ gives only the slope of the host's gap, on r²SCAN's orbitals and lattice and among 4×4×4 k-points, and warned that its gap or screening isn't converged. Each relaxed cell was searched for lower electronic states, with an open shell's net spin held. A strained one starts from the unstrained structure and magnetic order, so another form may come lower under strain. Dipoles come from the stress less the perfect supercell's, averaged over the defect's own symmetry. Charged formation energies have Kumagai and Oba's correction, with r²SCAN's static permittivity and its slope in the strain. Their dipoles take the band edge's own slope, in place of the program's estimated offset.", "known_error": "Against measurements, and as a share of their mean size, HSE06 missed the volumes of 12 dopants in Si, Ge, GaAs and diamond by 20% on average, the pressure shifts of 16 levels in Si, Ge, GaAs and InP by 19%, and the traceless dipoles of 6 defects in Si and diamond by 26%, with every clear sign right. Most of those levels' shifts are largely the band's own. No other host was checked, and so no oxide or nitride.", "definitions": "Strain and stress are positive in tension. The conventional cell's a lies along x and its b in the plane of x and y, and tensors are listed as xx, yy, zz, yz, xz and xy. The elastic dipole is minus the formation energy's slope in the strain, with the atoms' chemical potentials fixed. The relaxation volume is that energy's slope in the pressure, where 1 Å³ is 6.24 meV/GPa. It's the crystal's change of volume at a fixed number of sites. An atom's listed neighbours are only its nearest, and may leave out bonds that are over about a tenth longer. A charged defect's values depend on where its electrons go, and have the Fermi level tied to the valence band's top unless they name the conduction band. Where a strain splits either edge, dipoles and slopes take its mean, while the series takes the highest valence state and the lowest conduction one. Under biaxial strain the crystal is a film on the named plane with a free face, and under uniaxial stress a bar along the named direction with free sides, both by linear elasticity. The values hold only for the printed form and its copies under the host's symmetry. Any form on an unlike site or along an unlike bond wasn't strained, though it can lie close in energy and have slopes of the other sign.", "notes": ["All the methods share a supercell and k-point that needn't have the host's symmetry. Where an unpaired electron has nearly equal orbitals to choose from, that can pick one or turn the dipole."], "host_crystal": {"space_group": "P4_2/mnm", "a_b_c_Å": {"HSE06": [4.408, 4.408, 2.861], "DD-r²SCAN": [4.369, 4.369, 2.844], "r²SCAN": [4.412, 4.412, 2.87]}, "volume_per_atom_Å3": {"HSE06": 9.27, "DD-r²SCAN": 9.05, "r²SCAN": 9.31}, "bulk_modulus_GPa": {"HSE06": 244, "DD-r²SCAN": 274, "r²SCAN": 241}, "elastic_constants_in_HSE06_GPa": {"C11": 330, "C12": 179, "C13": 183, "C33": 603, "C44": 158, "C66": 261}, "band_gap_eV": {"HSE06": 3.85, "DD-r²SCAN": 5.43, "r²SCAN": 2.5}, "gap_under_pressure_meV_per_GPa": {"HSE06": 52.8, "DD-r²SCAN": 52.1, "r²SCAN": 51.4, "G₀W₀": 64.3}, "dipole_to_add_per_unit_charge_for_the_conduction_band_in_HSE06_eV": [11.6, 11.6, 20.1, 0.0, 0.0, 0.0]}, "states": [{"charge": 0, "net_spin_μB": 0, "structure_in_HSE06": {"point_group_within_0.1_Å": "mmm", "in_words": "One Pd has 6 O at 1.95 Å, and lies on a site of Ge, which in the perfect crystal has 6 neighbours at a mean 1.88 Å.", "nearest_atoms_Å": ["Pd 0.00 0.00 0.00", "O -0.87 -0.87 1.51", "O -0.87 -0.87 -1.51", "O 0.87 0.87 -1.51", "O -1.38 1.38 0.00", "O 1.38 -1.38 0.00", "O 0.87 0.87 1.51"]}, "Bader_charges_and_volumes_in_HSE06": "Pd +1.68 e and 10.1 Å³; the perfect host's Ge +2.64 e and 5.9 Å³; the perfect host's O -1.32 e and 11.0 Å³", "elastic_dipole_eV": {"HSE06": [4.4, 4.4, 9.7, 0.0, 0.0, -0.2], "DD-r²SCAN": [5.2, 5.2, 10.6, 0.0, 0.0, -0.3], "r²SCAN": [5.1, 5.1, 10.5, 0.0, 0.0, -0.4]}, "relaxation_volume_Å3": {"HSE06": 3.4, "DD-r²SCAN": 3.6, "r²SCAN": 4.0}, "slopes_of_the_formation_energy": {"meV_per_%_of_biaxial_strain": {"(0 0 1)": {"HSE06": -29, "DD-r²SCAN": -40, "r²SCAN": -38}}, "meV_per_%_of_strain_under_uniaxial_stress": {"[1 0 0]": {"HSE06": -8, "DD-r²SCAN": -10, "r²SCAN": -10}}}}, {"charge": -1, "net_spin_μB": 1, "structure_in_HSE06": {"point_group_within_0.04_Å": "mmm", "in_words": "One Pd has 6 O at 1.98 to 2.07 Å, and lies on a site of Ge, which in the perfect crystal has 6 neighbours at a mean 1.88 Å. The largest moments, in μB, are 0.65 on Pd, 0.10 on O and 0.10 on O.", "nearest_atoms_Å": ["Pd 0.00 0.00 0.00", "O -0.88 -0.88 -1.53", "O 0.88 0.88 -1.53", "O -0.88 -0.88 1.53", "O 0.88 0.88 1.53", "O -1.47 1.47 0.00", "O 1.47 -1.47 0.00"]}, "Bader_charges_and_volumes_in_HSE06": "Pd +1.46 e and 11.0 Å³", "elastic_dipole_eV": {"HSE06": [14.0, 14.0, 13.8, 0.0, 0.0, -6.7], "DD-r²SCAN": [12.8, 12.8, 17.0, -2.8, -2.8, -3.9], "r²SCAN": [14.3, 14.3, 14.2, 0.0, 0.0, -6.5]}, "relaxation_volume_Å3": {"HSE06": 9.2, "DD-r²SCAN": 7.9, "r²SCAN": 9.5}, "relaxation_volume_with_the_Fermi_level_at_the_conduction_band_Å3": {"HSE06": 0.7, "DD-r²SCAN": -0.4, "r²SCAN": 1.3}, "slopes_of_the_formation_energy": {"meV_per_%_of_biaxial_strain": {"(0 0 1)": {"HSE06": -196, "DD-r²SCAN": -153, "r²SCAN": -198}}, "meV_per_%_of_strain_under_uniaxial_stress": {"[1 0 0]": {"HSE06": -54, "DD-r²SCAN": -40, "r²SCAN": -52}}}}], "levels": [{"transition": "(0/-1)", "above_the_valence_band_eV": {"HSE06": 2.93, "DD-r²SCAN": 3.52, "r²SCAN": 2.23}, "growth_of_its_distance_from_the_valence_band_meV_per_GPa": {"HSE06": 36, "DD-r²SCAN": 27, "r²SCAN": 35}, "growth_of_its_distance_from_the_conduction_band_meV_per_GPa": {"HSE06": 17, "DD-r²SCAN": 25, "r²SCAN": 17}}], "agreement_of_the_methods": "Each of the defect's volumes and slopes has 3 methods. Of the 9 that aren't close to zero, they differ on the sign of 1 (the volume of the charge -1 at the conduction band), and their range is a median 25% of the largest size. They agree on the order of the charges' volumes.", "series_in_HSE06": {"hydrostatic_pressure": {"volume_change_%": [-1.5, 0.0, 1.5], "pressure_GPa": [3.84, 0.0, -3.49], "band_gap_eV": [4.052, 3.854, 3.665], "charge_0": {"change_in_formation_energy_meV": [80, 0, -75], "mean_distance_from_Pd_to_its_6_nearest_O_Å": [1.938, 1.947, 1.955]}, "charge_-1": {"change_in_formation_energy_meV": [214, 0, -205], "mean_distance_from_Pd_to_its_6_nearest_O_Å": [1.999, 2.008, 2.018]}, "(0/-1)_above_the_valence_band_eV": [3.065, 2.93, 2.8]}, "biaxial_strain_on_(0 0 1)": {"strain_%": [-2.0, -1.0, 0.0, 1.0, 2.0], "stress_GPa": [-8.97, -4.23, 0.0, 3.73, 6.98], "volume_change_per_unit_strain": 1.39, "band_gap_eV": [4.126, 3.977, 3.854, 3.756, 3.685], "rise_of_the_valence_top_beyond_its_mean_slope_meV": [-15, -4, 0, -4, -15], "charge_0": {"change_in_formation_energy_meV": [83, 35, 0, -22, -30], "mean_distance_from_Pd_to_its_6_nearest_O_Å": [1.933, 1.94, 1.947, 1.953, 1.959]}, "charge_-1": {"change_in_formation_energy_meV": [439, 208, 0, -184, -342], "mean_distance_from_Pd_to_its_6_nearest_O_Å": [1.992, 2.0, 2.008, 2.016, 2.024]}, "(0/-1)_above_the_valence_band_eV": [3.286, 3.103, 2.93, 2.769, 2.618]}, "uniaxial_stress_along_[1 0 0]": {"strain_%": [-1.0, 0.0, 1.0], "stress_GPa": [-2.19, 0.0, 2.19], "volume_change_per_unit_strain": 0.38, "band_gap_eV": [3.891, 3.854, 3.829], "rise_of_the_valence_top_beyond_its_mean_slope_meV": [-7, 0, -6], "charge_0": {"change_in_formation_energy_meV": [6, 0, -9], "mean_distance_from_Pd_to_its_6_nearest_O_Å": [1.945, 1.947, 1.949]}, "charge_-1": {"change_in_formation_energy_meV": [58, 0, -51], "mean_distance_from_Pd_to_its_6_nearest_O_Å": [2.006, 2.008, 2.011]}, "(0/-1)_above_the_valence_band_eV": [2.982, 2.93, 2.889]}}, "run_times": ["HSE06 relaxation and search for lower states of the perfect supercell, in the DFT code (144 atoms): 21 s on one H200.", "HSE06 relaxation and search for lower states, in the DFT code, 2 runs (144 atoms): 27 to 30 s each on one H100.", "HSE06 relaxations and searches for lower states under strain of the perfect supercell, in the DFT code, 2 runs (144 atoms): 35 to 42 s each on one H200.", "HSE06 relaxations and searches for lower states under strain of the perfect supercell, in the DFT code (144 atoms): 75 s on one H100.", "HSE06 relaxations and searches for lower states under strain, in the DFT code, 2 runs (144 atoms): 162 to 166 s each on one H100.", "DD-r²SCAN relaxation and search for lower states of the perfect supercell, in the DFT code (144 atoms): 28 s on one H200.", "DD-r²SCAN relaxation and search for lower states, in the DFT code, 2 runs (144 atoms): 37 to 88 s each on one H100.", "r²SCAN relaxation and search for lower states of the perfect supercell, in the DFT code (144 atoms): 155 s on 8 vCPUs (Intel Xeon).", "r²SCAN relaxation and search for lower states, in the DFT code, 2 runs (144 atoms): 206 to 252 s each on 8 vCPUs (AMD EPYC 9755)."]}